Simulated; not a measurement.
{"title": "Diffusion of Ta through hexagonal MoC, as an interstitial", "series": ["Guests in hexagonal MoC, between the sites", "Ta in conducting carbides, between the sites"], "method": "Plane-wave PAW DFT in our DFT code, in a neutral periodic cell of the ideal crystal, of fixed size, at 0 K, with no zero-point energy or spin–orbit coupling. The learned potentials PET-MAD-S 1.6 and PET-OMat-S 1.0 proposed starting structures, and give none of the values. r²SCAN relaxed them with quicker settings: a 2×2×2 k-mesh, a smearing of 0.2 eV, coarser grids, larger cores for a host's late metals, and plane waves that fade out around 390 eV. r²SCAN's energies are single points at those structures, on a 6×6×6 mesh (interpolated from a coarser one) with that cutoff at 450 eV and a search for lower electronic and magnetic states, and are extrapolated from a smearing of 0.1 eV to none. PBEsol, RPBE and optB86b-vdW gave single points on the coarse mesh, with spin only where r²SCAN has moments and with those structures stretched to each one's own lattice, and take r²SCAN's correction for the mesh. Tantalum has 13 valence electrons.", "search": "As the barrier was high, each potential led a search of its own. In the one that is kept, the potential found 49 forms and tried 245 paths between them. Over both, r²SCAN made 107 relaxations, screened the saddles that could matter by single points, and made 108 climbing-image elastic bands, from bent starts. No saddle's vibrations were calculated. The search lets the guest push out a host atom that stays near, but adds no other defect to the ideal crystal. This is diffusion through the perfect lattice, while in a real film grain boundaries are often much faster.", "definitions": "The migration barrier is the highest saddle of the lowest path found on which the guest can travel without end, over the defect's lowest form. The highest saddle over the guest's own element is the solution energy plus the barrier. The guest comes from body-centred cubic Ta. The host's formation energy takes its carbon from diamond. A relaxation volume is by how much the defect would swell the crystal at a fixed shape (which the bulk modulus also assumes), and directions are on the conventional cell's three axes.", "known_errors": "Interstitials' barriers in compounds haven't been checked against measurements. In tests, a final mesh 1.6 times as dense moved 9 barriers by 0.01 eV on average (0.4% of their size, and 0.03 eV at most), and 21 vacancies' formation energies by 0.03 eV on average (1.4% of their size, and 0.13 eV at most). Cells of twice the size moved 14 barriers by 0.09 eV on average (3.0% of their size, and 0.39 eV at most), and 12 vacancies' formation energies by 0.07 eV on average (2.3% of their size, and 0.29 eV at most). VASP in our DFT code's place moved 7 barriers by 0.01 eV on average (0.3% of their size, and 0.02 eV at most), and 4 vacancies' formation energies by 0.01 eV on average (0.3% of their size, and 0.02 eV at most). The search can miss a lower path or form. Of 53 routes that a test searched again, twice as hard and with other potentials, 4 ended with a saddle or a resting form over 0.1 eV lower, and 2 with one that much higher, by up to 23% of the barrier. ", "host": {"name": "hexagonal MoC", "structure": "WC type", "space_group": "P-6m2 (187)", "r²SCAN lattice constants, Å": [2.912, 2.912, 2.817], "r²SCAN bulk modulus, GPa": 365, "supercell": "128 sites, at least 11.27 Å from their images", "formation energy, eV per atom": {"r²SCAN": -0.21, "PBEsol": -0.23, "RPBE": -0.18, "optB86b-vdW": -0.23}, "r²SCAN mean Bader charges, e": {"Mo": 1.34, "C": -1.34}, "r²SCAN chemical potentials, in eV from the pure elements'": {"Mo-rich": {"Mo": 0.0, "C": -0.43}, "C-rich": {"Mo": -0.43, "C": 0.0}}}, "values": {"migration barrier, eV": {"r²SCAN": 4.0, "PBEsol": 4.34, "RPBE": 3.96, "optB86b-vdW": 4.07}, "solution energy, eV": {"r²SCAN": 8.38, "PBEsol": 8.29, "RPBE": 8.13, "optB86b-vdW": 8.24}, "highest saddle over the guest's own element, eV": {"r²SCAN": 12.38, "PBEsol": 12.63, "RPBE": 12.09, "optB86b-vdW": 12.31}, "directions": "That barrier is for travel within the (0 0 1) plane or any equivalent.", "migration barrier in all three dimensions (an upper bound), eV": {"r²SCAN": 4.24, "PBEsol": 4.44, "RPBE": 4.12, "optB86b-vdW": 4.19}, "with the guest never resting on a host atom's site": {"lowest such form over the lowest of all, eV": {"r²SCAN": 1.26, "PBEsol": 1.15, "RPBE": 1.25, "optB86b-vdW": 1.18}, "migration barrier from that form, eV": {"r²SCAN": 3.56, "PBEsol": 3.91, "RPBE": 3.53, "optB86b-vdW": 3.6}}, "agreement": "r²SCAN, PBEsol, RPBE and optB86b-vdW put the migration barrier from 3.96 to 4.34 eV, a spread of 9% of r²SCAN's value."}, "rates": {"about": "Each is log₁₀ of a rate in s⁻¹, as ν exp(−E/kT) with that functional's energy. ν is 5.5 THz, the frequency in a sine-shaped well of the limiting hop's r²SCAN height, length and mass. That leaves out the entropy and the number of equivalent hops, which can add two or more decades, and an error of 0.1 eV is 0.75 decades at 400 °C.", "one interstitial's passages over the highest saddle": {"100 °C": {"r²SCAN": -41.2, "PBEsol": -45.9, "RPBE": -40.8, "optB86b-vdW": -42.2}, "400 °C": {"r²SCAN": -17.2, "PBEsol": -19.8, "RPBE": -16.9, "optB86b-vdW": -17.7}, "800 °C": {"r²SCAN": -6.0, "PBEsol": -7.7, "RPBE": -5.9, "optB86b-vdW": -6.4}}}, "the lowest form, in r²SCAN": {"form": "The guest is on a site of Mo, 0.02 Å from its centre. Empty or shared site: C (3.7 Å from the guest). An atom of Mo (2.9 Å from the guest) lies off the sites, 2.23 Å from an atom of C. An atom of C (4.6 Å from the guest) lies off the sites, 1.59 Å from an atom of C.", "guest's nearest atoms' distances, Å": {"C": [2.2, 2.21, 2.24, 2.24, 2.25, 2.26], "Mo": [2.82, 2.85]}, "guest's Bader charge, e": 1.81, "guest's Bader volume, Å³": 10.7, "guest's moment, μB": 0.0, "relaxation volume, Å³": 20.9, "atoms around the guest (x y z from it, Å)": "C 1.45 -0.83 -1.42; C 1.44 -0.83 1.45; C -1.47 -0.88 -1.45; C 0.03 1.71 -1.45; C -1.49 -0.88 1.45; C 0.03 1.73 1.45; Mo -0.01 0.01 -2.82; Mo 0.00 0.01 2.85; Mo -2.15 1.25 1.42; Mo 1.44 -2.51 0.01; Mo 2.91 0.02 0.01; Mo -1.46 -2.55 0.01; Mo 1.48 2.55 0.01; Mo -1.29 2.72 -0.18; Mo -3.03 -0.21 -0.13"}, "the highest saddle, in r²SCAN": {"on a hop in which": "an atom of C moves 1.55 Å, an atom of Mo moves 1.54 Å and the guest moves 1.33 Å", "guest's nearest atoms' distances, Å": {"C": [1.9, 2.18, 2.23, 2.42], "Mo": [2.24, 2.24]}, "guest's Bader charge, e": 1.31, "guest's Bader volume, Å³": 10.6, "guest's moment, μB": 0.0, "relaxation volume, Å³": 26.3, "atoms around the guest (x y z from it, Å)": "C 1.28 0.52 1.31; C 1.07 0.31 -1.88; C -1.99 0.36 0.96; Mo -1.10 1.82 -0.70; Mo 1.15 -1.83 -0.58; C -0.47 -2.17 0.94; Mo -2.04 -1.46 -0.49; Mo -0.48 1.26 2.40; C -1.98 0.28 -1.92; Mo 2.50 1.21 -0.42; Mo 1.03 -1.34 2.38; C -0.50 -2.26 -1.93; C -0.49 3.00 1.01; Mo -1.92 -1.32 2.35; C 2.52 -2.21 1.00"}, "path": {"about": "Energies here are r²SCAN's with the quicker settings, over form A, which is the lowest with the final ones. These hops can be repeated without end, and each round advances the guest by 2.52 Å along [2 1 0] on average.", "forms": {"A": {"energy, eV": 0.0, "form": "The guest is on a site of Mo, 0.02 Å from its centre. Empty or shared site: C (3.7 Å from the guest). An atom of Mo (2.9 Å from the guest) lies off the sites, 2.23 Å from an atom of C. An atom of C (4.6 Å from the guest) lies off the sites, 1.59 Å from an atom of C."}, "B": {"energy, eV": 0.15, "form": "The guest is on a site of Mo, 0.31 Å from its centre. Empty or shared site: C (2.5 Å from the guest). An atom of C (2.3 Å from the guest) lies off the sites, 1.58 Å from an atom of C. An atom of Mo (2.4 Å from the guest) lies off the sites, 2.24 Å from an atom of C."}, "C": {"energy, eV": 2.47, "form": "The guest is on a site of Mo, 0.17 Å from its centre. An atom of Mo (2.5 Å from the guest) lies off the sites, 1.81 Å from an atom of C."}, "D": {"energy, eV": 0.47, "form": "The guest is on a site of Mo, 0.28 Å from its centre. Empty or shared site: C (2.4 Å from the guest). An atom of Mo (2.4 Å from the guest) lies off the sites, 2.23 Å from an atom of C. An atom of C (3.9 Å from the guest) lies off the sites, 1.58 Å from an atom of C."}, "E": {"energy, eV": 3.96, "form": "The guest lies off the sites, 1.3 Å from the nearest."}}, "hops": [{"from": "A", "to": "B", "in which": "an atom of C moves 1.72 Å, an atom of C moves 1.71 Å and an atom of Mo moves 1.4 Å", "top, eV": 2.96}, {"from": "B", "to": "C", "in which": "an atom of C moves 1.63 Å", "top, eV": 2.54}, {"from": "C", "to": "D", "in which": "an atom of C moves 1.64 Å", "top, eV": 2.7}, {"from": "D", "to": "E", "in which": "an atom of C moves 1.55 Å, an atom of Mo moves 1.54 Å and the guest moves 1.33 Å", "top, eV": 4.03}, {"from": "E", "to": "D", "in which": "an atom of C moves 1.55 Å, an atom of Mo moves 1.54 Å and the guest moves 1.33 Å", "top, eV": 4.03}, {"from": "D", "to": "D", "in which": "an atom of Mo moves 1.55 Å", "top, eV": 1.99}, {"from": "D", "to": "C", "in which": "an atom of C moves 1.64 Å", "top, eV": 2.7}, {"from": "C", "to": "B", "in which": "an atom of C moves 1.63 Å", "top, eV": 2.54}, {"from": "B", "to": "B", "in which": "an atom of C moves 1.71 Å, an atom of C moves 1.71 Å and an atom of Mo moves 1.44 Å", "top, eV": 2.96}, {"from": "B", "to": "A", "in which": "an atom of C moves 1.72 Å, an atom of C moves 1.71 Å and an atom of Mo moves 1.4 Å", "top, eV": 2.96}]}, "run_times": ["r²SCAN relaxation of the perfect supercell, in our DFT code (128 atoms): 54 s on 16 vCPUs (AMD EPYC).", "r²SCAN single points at the full cutoff, on the fine mesh with a search for lower electronic states, and on the coarse mesh, in our DFT code (128 atoms): 450 s on 16 vCPUs (AMD EPYC).", "single points in PBEsol, RPBE, optB86b-vdW, in our DFT code (128 atoms): 96 s on 8 vCPUs (AMD EPYC).", "relaxations of a reference crystal or molecule in each functional, in our DFT code, 8 runs (1 to 8 atoms): 5 to 15 s each on 8 vCPUs (AMD EPYC).", "a search for forms and paths with the learned potential PET-OMat-S 1.0, which only proposes structures, 2 runs (129 atoms): 3,569 to 4,707 s each on 8 vCPUs (AMD EPYC).", "a stretch of the search for the lowest path, which is many r²SCAN relaxations and elastic bands, in our DFT code, 3 runs (129 atoms): 469 to 2,739 s each on one H100.", "a search for forms and paths with the learned potential PET-MAD-S 1.6, which only proposes structures (129 atoms): 7,745 s on 8 vCPUs (AMD EPYC).", "r²SCAN single points at the full cutoff, on the fine mesh with a search for lower electronic states, and on the coarse mesh, in our DFT code, 6 runs (129 atoms): 34 to 40 s each on one H100.", "single points in PBEsol, RPBE, optB86b-vdW, in our DFT code (129 atoms): 31 s on one H100."]}